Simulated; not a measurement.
{"formula": "SrB2Se4", "space_group": "R-3", "property": "Bader charges", "method": {"name": "r²SCAN+rVV10, with Bader's analysis of the density", "program": "our DFT code", "known_error": "In our tests on over 100 crystals, our DFT code's and VASP's mean charges of an element differed by 0.01 e in the median, and by about 0.3 e at most, in perchlorates, where our DFT code's match a calculation with all the electrons."}, "notes": ["Sites are numbered by element in the order of the structure's list, and are given only where an element's atoms differ by 0.05 e or more.", "A Bader charge is not an oxidation state: in a salt it's usually smaller, and in an alloy it also counts how the atoms share the space.", "Our own script averages the atoms' charges, and gives any maximum of the density on a bond between two like atoms of a non-metal or metalloid to those atoms.", "The remaining notes are on the crystal's structure and ground state.", "The gap in r²SCAN+rVV10 is typically 20 to 30% too narrow, by our tests."], "caution": "The crystal's structure or ground state is in some doubt; see the notes after the results.", "values": {"mean_charges_e": {"Sr": 1.58, "B": 1.04, "Se": -0.91}, "charges_of_unlike_sites_e": {"Sr1": 1.54, "Sr2": 1.59, "Se1": -0.81, "Se2": -1.01}, "mean_basin_volumes_Å3": {"Sr": 21.4, "B": 7.9, "Se": 34.7}}, "structure": {"cell": {"a": 9.148, "c": 22.025}, "sites": [["Sr", "3a", 0, 0, 0], ["Sr", "6c", 0, 0, 0.1947], ["B", "18f", 0.0343, 0.2178, 0.5832], ["Se", "18f", 0.0369, 0.2361, 0.4121], ["Se", "18f", 0.0507, 0.2815, 0.9074]], "relaxed_in": "r²SCAN+rVV10", "starting_structure": "a guess, made by putting other elements into another crystal's structure, and relaxing or resizing it with learned potentials"}, "ground_state": {"method": "r²SCAN+rVV10", "program": "our DFT code", "energy_above_hull_meV_per_atom": 53, "magnetic_order": "none"}, "notes_on_the_results": {"notes": ["The remaining notes are on the crystal's structure and ground state.", "Another structure of this formula, one from our own calculations in space group Cccm, lies 52 meV per atom below the crystal."]}, "run_times": {"this_property": ["Our DFT code, r²SCAN+rVV10 single point with Bader charges (21 atoms, 4×4×4 k-mesh): 10 s on 16 vCPUs (AMD EPYC)."]}}